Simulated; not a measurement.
{"formula": "Y2TiIr3", "space_group": "P6_3/mmc", "property": "Bader charges", "method": {"name": "r²SCAN, with Bader's analysis of the density", "program": "our DFT code", "known_error": "In our tests on over 100 crystals, our DFT code's and VASP's mean charges of an element differed by 0.01 e in the median, and by about 0.3 e at most, in perchlorates, where our DFT code's match a calculation with all the electrons."}, "notes": ["A Bader charge is not an oxidation state: in a salt it's usually smaller, and in an alloy it also counts how the atoms share the space.", "Our own script averages the atoms' charges, and gives any maximum of the density on a bond between two like atoms of a non-metal or metalloid to those atoms.", "Electrons between the atoms, as in an electride, count as an atom's unless the density has a maximum there.", "The values leave out spin–orbit coupling."], "values": {"mean_charges_e": {"Y": 1.64, "Ti": 1.34, "Ir": -1.54}, "mean_basin_volumes_Å3": {"Y": 14.3, "Ti": 10.3, "Ir": 23.5}}, "structure": {"cell": {"a": 5.6, "c": 8.049}, "sites": [["Y", "4f", "1/3", "2/3", 0.0607], ["Ti", "2a", 0, 0, 0], ["Ir", "6h", 0.8299, 0.6598, 0.25]], "relaxed_in": "r²SCAN", "starting_structure": "a guess, made by putting other elements into another crystal's structure, and relaxing or resizing it with learned potentials"}, "ground_state": {"method": "r²SCAN", "program": "our DFT code", "energy_above_hull_meV_per_atom": 0, "magnetic_order": "none"}, "run_times": {"this_property": ["Our DFT code, r²SCAN single point with Bader charges (12 atoms, 486 k-points): 31 s on 4 vCPUs (AMD EPYC)."]}}